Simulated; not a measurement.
{"reaction": "RuO(OH)F3 + H2O → RuO(OH)2F2 + HF", "what": "Protolysis in the gas: the OH of H2O takes the place of F on Ru, and that leaves with its H.", "about": "One reaction of two uncharged molecules in the gas. The first is a precursor for atomic layer or chemical vapour deposition, a fragment of one or the product of its earlier exchanges, and the other a co-reactant, etchant, by-product or radical that it may meet. Such reactions run where doses overlap, and are only analogues of those on a surface. The reaction was listed by rule, so the same pair may react faster in another way, and its molecules may never have been made. Each is taken as a monomer, though some, such as BH3 and many of Al's, dimerise. Formulas show which atoms are joined, and no multiple bonds.", "method": {"program": "PySCF 2.15.1, in Gaussian basis sets with density fitting. Elements beyond Kr have scalar-relativistic core potentials, and lighter ones no relativity.", "search": "The learned potential OrbMol-v2 searched each molecule's shapes, conformers and spins. It sought the path from random guesses with the bonds half made, and by drawing the free molecules together, and followed each saddle down on both sides. Isomers of one complex are taken to interconvert freely.", "structures": "The lowest few forms of each molecule and the lowest path's saddles were relaxed in ωB97X-D3(BJ), in def2-TZVP with def2-SVP on C and H. So were that path's intermediates, and the reactants' complex and the deepest one where the potential binds them by over 34 kJ/mol, in one whole spin. That functional also gave the harmonic vibrations (by finite differences), the dipoles, the Mayer bond orders and the Hirshfeld charges, whose free atoms are spherical, spin-restricted Hartree–Fock ones. A structure that is marked as repeated is ωB97X-V's instead, as are its vibrations.", "energies": "Single points on those structures in def2-TZVPD, with no counterpoise correction. ωB97M-V is the main method, and each molecule has the spin that is lowest in it. Open shells are unrestricted, and so is a singlet saddle, pair's complex or molecule with a partly filled d shell, where ωB97X-D3(BJ) finds that lower. Those states were tested for stability only in that functional, from which the others start. The d⁰ molecules of Cr, Ru and Os were tested too, unless a doubt says otherwise, but are taken as open shells only where all four functionals prefer that by 8 kJ/mol or more, since exact exchange favours it. Other singlet molecules are restricted and untested. r²SCAN has no exact exchange, and usually puts barriers too low. Spin–orbit coupling is left out, but for the levels of free O, OH and halogen atoms, which are from separate first-order PBE0 runs in our DFT code.", "CCSD(T)": "On restricted Hartree–Fock orbitals with a frozen core, in def2-TZVPP, plus MP2's change on going to def2-QZVPP. It isn't extrapolated to a complete basis. Transition metals' outer s and p shells, and the d shells of Ga to Br and In to I, are correlated in these valence bases with no counterpoise correction, which overbinds their saddles and complexes (by up to 26 kJ/mol, or 39%, in a few tests in MP2).", "thermal_terms": "Ideal gases at 1 bar, of rigid rotors with unscaled harmonic vibrations, each in one conformer. The entropy of modes under about 100 cm⁻¹ is damped by Grimme's formula. All the methods share these terms.", "rates": "Transition-state theory from the free reactants over each saddle, with Eckart's tunnelling. That is in series with their meeting, as hard spheres 5 Å across, and with the products' parting, by detailed balance with such a meeting (or for a single product, with its falling apart at kT/h). They're forward rates, in the limit of high pressure, with any complex in a steady state. An error of 10 kJ/mol changes one eightfold at 300 °C. The shared entropies' error can be tenfold too, and isn't in the spread."}, "known_errors": ["Against measurements on small molecules, ωB97M-V missed three of our five marks. Its reaction enthalpies are off by 7 kJ/mol on average (8%) in 27 cases with no transition metal, which passed, and by 20 (24%) in 14 with one, which missed. Its 16 rates of abstraction are off threefold on average, which passed. Its 12 other rates are off twentyfold, and their changes between like cases by 106%, which missed. The worst are its only two of transition metals: Ti(NMe2)4 with NH3 is ten million times too slow, for no known reason, and Fe(CO)4 with H2, which changes spin, 20,000 times too fast. Its 20 activation energies are off by 7 kJ/mol (42%), which missed. In that order CCSD(T), which lacks that Ti case, is off by 6%, 16%, elevenfold, eightfold and 21%. Four more cases have no calculated rate. Nearly all the rates are of silanes and germanes, and none is of Mo, W, Ru, Rh or Ir, nor of an exchange between centres, a silylation, an addition to an oxo or a transfer of O.", "In 47 random cases with a rate, most of them small, a separate search from other random starts gave one over ten times higher in 1 (2%), by 300,000 times, and over ten times lower in 2.", "DFT refines only the potential's lowest saddle for a stage, unless that fails. "], "molecules": {"RuO(OH)F3": {"spin": "singlet", "reacting_bonds": ["Ru–F 1.86 Å, order 0.79"], "charges_e": ["Ru +0.97"], "dipole_D": 2.65, "symmetry_number": 1}, "H2O": {"spin": "singlet", "reacting_bonds": ["H–O 0.96 Å, order 1.00"], "dipole_D": 2.05, "symmetry_number": 2}, "RuO(OH)2F2": {"spin": "singlet", "reacting_bonds": ["Ru–O 1.84 Å, order 1.01"], "charges_e": ["Ru +0.94"], "dipole_D": 0.53, "symmetry_number": 2}, "HF": {"spin": "singlet", "reacting_bonds": ["H–F 0.93 Å, order 0.97"], "dipole_D": 1.9, "symmetry_number": 1}}, "reaction_enthalpy_at_298_K_kJ_mol": {"ωB97M-V": -28.6, "PW6B95-D3(BJ)": -30.5, "PBE0-D3(BJ)": -31.3, "r²SCAN-D4": -26.4, "CCSD(T)": -37.4, "range": "11.0 kJ/mol, 36% of their mean size", "signs": "agree"}, "of_which_zero_point_kJ_mol": 1.0, "reaction_entropy_at_298_K_J_mol_K": -20.1, "ωB97M-V_reaction_free_energy_at_1_bar_kJ_mol": {"100 °C": -21.2, "200 °C": -19.3, "300 °C": -17.6, "400 °C": -15.9}, "paths": [{"whole_spin": "singlet", "tries": 264, "path": "The lowest found. A lower one may exist.", "stages": [{"saddle_between": "the reactants' complex and the products' complex, by descents in DFT", "imaginary_mode_cm-1": "589i", "enthalpy_over_the_free_reactants_at_298_K_kJ_mol": {"ωB97M-V": 7.5, "PW6B95-D3(BJ)": 9.2, "PBE0-D3(BJ)": 5.8, "r²SCAN-D4": -8.0, "CCSD(T)": 1.0, "range": "17.2 kJ/mol, of values near zero", "signs": "differ"}, "of_which_zero_point_kJ_mol": 2.4, "entropy_at_298_K_J_mol_K": -166.8, "parting": ["Ru–F 2.17 Å, order 0.41", "H–O 1.18 Å, order 0.52"], "forming": ["Ru–O 2.04 Å, order 0.67", "H–F 1.17 Å, order 0.45"], "charge_on_the_first_reactants_atoms_e": -0.05, "structure_Å": "Ru 0.00 0.00 0.00; F 1.86 0.08 0.23; F -0.24 2.15 0.12; F -1.56 -0.20 -1.01; O 0.31 -1.73 -0.46; H -0.50 -2.05 -0.91; O -0.55 0.08 1.49; O 0.53 1.06 -1.66; H 0.16 1.94 -0.96; H 1.50 1.10 -1.67"}]}], "rates": {"°C": [100, 200, 300, 400], "log10_rate_constant_cm3_per_molecule_and_s": {"ωB97M-V": [-16.1, -15.7, -15.4, -15.2], "PW6B95-D3(BJ)": [-16.3, -15.9, -15.6, -15.3], "PBE0-D3(BJ)": [-15.8, -15.5, -15.2, -15.0], "r²SCAN-D4": [-14.0, -14.0, -14.0, -14.0], "CCSD(T)": [-15.2, -15.0, -14.8, -14.7], "range": [2.3, 1.9, 1.6, 1.3]}, "ωB97M-V_log10_chance_per_collision": [-6.8, -6.5, -6.2, -6.0], "ωB97M-V_limited_at_300_°C_by": "a saddle", "ωB97M-V_tunnelling_factor_at_the_highest_saddle": [1.3, 1.2, 1.1, 1.1]}, "run_times": ["search over shapes, conformers and spins, with the learned potential OrbMol-v2, 4 runs (2 to 8 atoms): 12 to 37 s each on 4 vCPUs (AMD EPYC, Intel Xeon).", "ωB97X-D3(BJ) relaxations and vibrations, and single points in four functionals, in PySCF, 2 runs (7 to 8 atoms): 6,241 to 6,833 s each on 16 vCPUs (AMD EPYC).", "ωB97X-D3(BJ) relaxations and vibrations, and single points in four functionals, in PySCF, 2 runs (2 to 3 atoms): 10 to 18 s each on 4 vCPUs (AMD EPYC).", "search for a reaction's path, with the learned potential OrbMol-v2, 2 runs (10 atoms): 174 to 295 s each on 16 vCPUs (Intel Xeon).", "ωB97X-D3(BJ) saddle search and vibrations, and single points in four functionals, in PySCF (10 atoms): 2,647 s on 8 vCPUs (Intel Xeon).", "ωB97X-D3(BJ) relaxation of a complex, its vibrations, and single points in four functionals, in PySCF (10 atoms): 1,036 s on 8 vCPUs (AMD EPYC).", "ωB97X-V relaxation of a complex, its vibrations, and single points in four functionals, in PySCF (10 atoms): 837 s on 32 vCPUs (Intel Xeon).", "CCSD(T) in a triple-zeta basis, and MP2 in that and a quadruple-zeta one, in PySCF, 2 runs (8 to 10 atoms): 516 to 1,370 s each on 16 vCPUs (AMD EPYC).", "CCSD(T) in a triple-zeta basis, and MP2 in that and a quadruple-zeta one, in PySCF (7 atoms): 747 s on 8 vCPUs (Intel Xeon).", "CCSD(T) in a triple-zeta basis, and MP2 in that and a quadruple-zeta one, in PySCF, 2 runs (2 to 3 atoms): 4 to 5 s each on 4 vCPUs (AMD EPYC).", "search for forms with the ligands in other places, with the learned potential OrbMol-v2 (8 atoms): 18 s on 4 vCPUs (Intel Xeon)."]}